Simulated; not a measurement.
{"material": "F-43m GaP(110) on Fm-3m PbS(100)", "family": "junctions of semiconductors and insulators", "design": {"substrate": "PbS", "film": "GaP", "fit": 1}, "method": "One abrupt interface between two stoichiometric slabs in vacuum, at 0 K, with the film strained to the substrate. Indices are on the axes of each space group's standard setting. Each crystal was relaxed beforehand in r²SCAN+rVV10 in VASP. The learned potential PET-MAD ranked its faces and endings, and with D3 chose the arrangement, and but for magnetic metals and some other magnets set the film's thinning and inner displacements and each slab's far face, which DFT holds as they are. r²SCAN+rVV10 in our DFT code (PAW, 480 eV, dipole correction) relaxed up to 6 Å on each side of the interface, and the same atoms of each slab alone, for up to three pairs of endings. The values are those of the pair with the highest work of separation less the cost of its two cuts, which is the potential's less what the bare slabs gain in DFT. Band edges are those of the unstrained bulk crystals in HSE06, plus any spin–orbit shift, lined up by the atoms' potentials in each slab's middle, and followed to the interface along any field there. The spin–orbit shifts of PbS are HSE06's own, on that build. They're how far the whole zone's edges move, against the mean potential, when the coupling is turned on. The spin–orbit shifts of GaP are from r²SCAN in VASP.", "check_against_measurements": {"summary": "The valence offsets were compared with published measurements on 103 pairs, whatever face was measured, and the conduction offsets on 40, many of them derived from measured gaps. They were 0.91 and 0.93 eV off (root mean square). Half of the valence offsets were within 0.38 eV, but 19 missed by over 1 eV, and the worst by 3.9 eV. Sorted afterwards, those with a face that is said to be made neutral by a partly filled plane, or with a warning of a field, did no better than predicting no change, and those with a gap of over 6 eV were about 1.2 eV off. The work and the dipole are unchecked. About a fifth of the library was added after this comparison: most of its magnets, ordered alloys and semimetals, every crystal of over 24 atoms, and those with Pr, Nd or a noble gas.", "properties": {"valence offset": {"bar": "missed, with a mean error in a change of 0.92 eV, against a bar of 0.35 and 1.76 for predicting no change", "least_change_taken_as_resolved": "0.95 eV"}, "conduction offset": {"bar": "missed, with a mean error in a change of 0.70 eV, against a bar of 0.35 and 1.42 for predicting no change", "least_change_taken_as_resolved": "0.95 eV"}}}, "known_limit": "Our DFT code often warns that a k-mesh, which is shifted off Γ, lacks the crystal's symmetry. For 107 bulk crystals with that warning, the HSE06 gaps were within 0.1 eV of VASP's. Its effect on the slabs is untested.", "warnings": ["Nothing tests how far the two crystals would react in time, or whether this interface could be grown. Other faces, endings or oxygen contents can give very different values."], "caution": "Some of these results are doubtful; see the notes after them.", "substrate": {"formula": "PbS", "space_group": "Fm-3m", "lattice_lengths_A": [5.944, 5.944, 5.944], "face": "(100)", "cells_in_the_ending": 1, "outer_planes_before_relaxing": "PbS, PbS at 3.0 Å", "on_the_relaxed_bare_face": "each element's outermost atom lies at a depth of 0.0 Å for Pb and 0.0 Å for S", "hse06_gap_eV": 0.3, "r2scan_rvv10_gap_without_spin_orbit_coupling_eV": 0.59, "spin_orbit_coupling_included": true, "bare_ionisation_energy_eV": 4.4, "bare_electron_affinity_eV": 4.1}, "film": {"formula": "GaP", "space_group": "F-43m", "lattice_lengths_A": [5.434, 5.434, 5.434], "face": "(110)", "cells_in_the_ending": 1, "outer_planes_before_relaxing": "GaP, GaP at 1.9 Å", "on_the_relaxed_bare_face": "each element's outermost atom lies at a depth of 0.0 Å for P and 0.6 Å for Ga", "note": "The lattice lengths are the unstrained crystal's, and the bare levels the strained film's.", "hse06_gap_eV": 2.21, "r2scan_rvv10_gap_without_spin_orbit_coupling_eV": 1.79, "spin_orbit_coupling_included": true, "bare_ionisation_energy_eV": 5.77, "bare_electron_affinity_eV": 3.56}, "fit": "5 cells of GaP(110) on 6 of PbS(100), with [1-11] along [01-3], in 106.0 Å² and 196 atoms; the film is strained by +3.8% and −2.2% in the plane and −0.9% along its normal", "values": {"valence_offset_eV": -0.4, "conduction_offset_eV": 1.5, "work_of_separation_J_per_m2": 0.43, "shortest_distance_across_A": 2.33, "interface_dipole_eV": 0.96, "alignment": "straddling (type I), with the lower conduction edge in PbS and the higher valence edge in PbS"}, "standard_errors": {}, "definitions": {"valence_offset_eV": "The film's valence edge less the substrate's.", "conduction_offset_eV": "The film's conduction edge less the substrate's.", "work_of_separation_J_per_m2": "The energy to part the interface into two relaxed slabs, with the film still strained.", "shortest_distance_across_A": "The shortest distance between an atom of the substrate and one of the film.", "interface_dipole_eV": "How far joining raises the film's levels against the substrate's, from where a common vacuum level puts them."}, "search": ["the learned potential PET-MAD, with D3's dispersion, relaxed 32 placings, and has a work of separation of 0.41 J/m² for this one", "PbS ends, before relaxing and in one cell of its face, in PbS, PbS at 3.0 Å", "GaP ends, before relaxing and in one cell of its face, in GaP, GaP at 1.9 Å"], "other_endings": [], "bonding": "shortest distance across 2.33 Å (Ga–S, the film's atom first); contacts within 1.17 times their covalent radii and 0.7 Å of both atoms' shortest: Ga–S 1.9 per nm² at 2.33 Å, P–Pb 0.9 per nm² at 2.86 Å", "structure": {"cell_A": [[4.203, 8.407, 0.0], [-8.407, 8.407, 0.0], [0.0, 0.0, 56.0]], "symbols": "Pb S Pb S Pb S Pb S Pb S Pb S Pb S Pb S Pb S Pb S Pb S Pb S Pb S Pb S Pb S Pb S Pb S Pb S Pb S Pb S Pb S Pb S Pb S Pb S Pb S Pb S Pb S Pb S Pb S Pb S Pb S Pb S Pb S Pb S Pb S Pb S Pb S Pb S Pb S Pb S Pb S Pb S Pb S Pb S Pb S Pb S Pb S Pb S Ga P Ga P Ga P Ga P Ga P Ga P Ga P Ga P Ga P Ga P Ga P Ga P Ga P Ga P Ga P Ga P Ga P Ga P Ga P Ga P Ga P Ga P Ga P Ga P Ga P Ga P Ga P Ga P Ga P Ga P Ga P Ga P Ga P Ga P Ga P Ga P Ga P Ga P Ga P Ga P Ga P Ga P Ga P Ga P Ga P Ga P Ga P Ga P Ga P Ga P", "substrate_atoms": 96, "positions_from_the_learned_potential_A": [[-2.1, 6.31, 7.45], [-4.2, 4.21, 7.5], [-4.2, 4.2, 10.27], [-2.1, 6.3, 10.23], [-2.1, 6.3, 13.38], [-4.2, 4.2, 13.38], [-4.2, 4.2, 16.35], [-2.1, 6.3, 16.35], [-2.1, 6.3, 19.33], [-4.2, 4.2, 19.33], [-4.2, 4.2, 22.3], [-2.1, 6.3, 22.3], [-2.07, 6.27, 25.36], [0.04, 12.51, 25.44], [-4.13, 4.25, 28.24], [-2.02, 6.03, 28.21], [-2.1, 10.51, 7.45], [-4.2, 8.41, 7.5], [-4.2, 8.4, 10.27], [-2.1, 10.51, 10.23], [-2.1, 10.51, 13.38], [-4.2, 8.41, 13.38], [-4.2, 8.41, 16.35], [-2.1, 10.51, 16.35], [-2.1, 10.51, 19.33], [-4.2, 8.41, 19.33], [-4.2, 8.41, 22.3], [-2.1, 10.51, 22.3], [-2.19, 10.52, 25.2], [-4.22, 8.46, 25.17], [-4.18, 8.39, 28.39], [-2.66, 10.95, 29.03], [-6.3, 6.31, 7.45], [-4.2, 12.62, 7.5], [-4.2, 12.61, 10.27], [-6.3, 6.3, 10.23], [-6.3, 6.3, 13.38], [-4.2, 12.61, 13.38], [-4.2, 12.61, 16.35], [-6.3, 6.3, 16.35], [-2.1, 14.71, 19.33], [-4.2, 12.61, 19.33], [-4.2, 12.61, 22.3], [-6.3, 6.3, 22.3], [-2.1, 14.66, 25.29], [-4.2, 12.58, 25.25], [-4.05, 13.24, 28.93], [-6.0, 6.24, 28.0], [-6.3, 10.51, 7.45], [-8.4, 8.41, 7.5], [-8.4, 8.4, 10.27], [-6.3, 10.51, 10.23], [-6.3, 10.51, 13.38], [0.0, 0.0, 13.38], [-0.0, 0.0, 16.35], [-6.3, 10.51, 16.35], [-6.3, 10.51, 19.33], [-0.0, 0.0, 19.33], [-0.0, 0.0, 22.3], [-6.3, 10.51, 22.3], [-6.22, 10.52, 25.16], [-8.31, 8.38, 25.38], [4.11, 8.38, 28.21], [-6.41, 9.87, 29.28], [2.11, 6.31, 7.45], [0.01, 4.21, 7.5], [0.0, 4.2, 10.27], [2.11, 6.3, 10.23], [2.1, 6.3, 13.38], [-0.0, 4.2, 13.38], [-0.0, 4.2, 16.35], [2.1, 6.3, 16.35], [2.1, 6.3, 19.33], [-0.0, 4.2, 19.33], [-0.0, 4.2, 22.3], [2.1, 6.3, 22.3], [2.04, 6.32, 25.38], [0.0, 4.21, 25.34], [0.01, 4.21, 28.27], [1.69, 6.53, 28.17], [-2.1, 2.1, 7.45], [0.01, 8.41, 7.5], [0.0, 8.4, 10.27], [-2.1, 2.1, 10.23], [-2.1, 2.1, 13.38], [-0.0, 8.41, 13.38], [-0.0, 8.41, 16.35], [-2.1, 2.1, 16.35], [2.1, 10.51, 19.33], [-0.0, 8.41, 19.33], [-0.0, 8.41, 22.3], [2.1, 10.51, 22.3], [2.09, 10.44, 25.3], [-0.04, 8.39, 25.23], [-0.04, 8.57, 28.32], [2.14, 10.31, 28.03], [-3.08, 6.59, 47.94], [-0.88, 6.38, 48.55], [-0.31, 5.25, 46.54], [-3.88, 8.18, 46.46], [-3.25, 6.91, 44.55], [-0.93, 6.48, 44.58], [-0.31, 5.24, 42.66], [-3.88, 8.17, 42.66], [-3.25, 6.92, 40.76], [-0.94, 6.49, 40.76], [-0.31, 5.24, 38.85], [-3.88, 8.17, 38.85], [-3.25, 6.92, 36.95], [-0.94, 6.49, 36.95], [-0.29, 5.23, 35.1], [-3.88, 8.17, 35.03], [-3.28, 6.93, 33.09], [-0.96, 6.54, 33.23], [-0.17, 4.97, 31.78], [-3.88, 8.14, 31.18], [-5.6, 11.63, 47.94], [-3.4, 11.42, 48.55], [-2.83, 10.29, 46.54], [2.0, 4.82, 46.46], [-5.77, 11.96, 44.55], [-3.45, 11.52, 44.58], [-2.83, 10.28, 42.66], [2.01, 4.81, 42.66], [-5.77, 11.97, 40.76], [-3.46, 11.54, 40.76], [-2.83, 10.28, 38.85], [2.01, 4.81, 38.85], [-5.77, 11.97, 36.95], [-3.46, 11.54, 36.95], [-2.85, 10.3, 35.01], [2.03, 4.79, 35.04], [-5.74, 11.93, 33.11], [-3.43, 11.52, 33.05], [-2.67, 10.15, 31.23], [2.03, 4.76, 31.18], [0.28, 8.27, 47.94], [2.49, 8.06, 48.55], [3.05, 6.93, 46.54], [-0.52, 9.87, 46.46], [0.12, 8.59, 44.55], [2.44, 8.16, 44.58], [3.05, 6.92, 42.66], [-0.52, 9.86, 42.66], [0.11, 8.6, 40.76], [2.43, 8.17, 40.76], [3.05, 6.92, 38.85], [-0.52, 9.86, 38.85], [0.11, 8.6, 36.95], [2.43, 8.17, 36.95], [3.08, 6.89, 35.11], [-0.54, 9.87, 35.07], [0.11, 8.62, 33.19], [2.41, 8.25, 33.27], [3.11, 6.67, 31.8], [-0.38, 9.68, 31.18], [-2.24, 13.31, 47.94], [-4.24, 4.7, 48.55], [0.53, 11.97, 46.54], [-3.04, 14.91, 46.46], [-2.4, 13.64, 44.55], [-4.29, 4.79, 44.58], [0.53, 11.97, 42.66], [-3.04, 14.9, 42.66], [-2.41, 13.65, 40.76], [-4.3, 4.81, 40.76], [0.53, 11.97, 38.85], [-3.04, 14.9, 38.85], [-2.41, 13.65, 36.95], [-4.3, 4.81, 36.95], [0.52, 11.97, 35.06], [-3.02, 14.88, 35.04], [-2.45, 13.65, 33.08], [-4.32, 4.82, 33.12], [0.73, 11.63, 31.66], [-3.12, 14.9, 31.16], [-0.56, 1.54, 47.94], [-6.76, 9.74, 48.55], [-6.19, 8.61, 46.54], [-1.36, 3.14, 46.46], [-0.72, 1.87, 44.55], [-6.81, 9.84, 44.58], [-6.2, 8.6, 42.66], [-1.36, 3.13, 42.66], [-0.73, 1.88, 40.76], [-6.82, 9.86, 40.76], [-6.2, 8.6, 38.85], [-1.36, 3.13, 38.85], [-0.73, 1.88, 36.95], [-6.82, 9.86, 36.95], [-6.19, 8.6, 35.04], [-1.36, 3.14, 35.06], [-0.69, 1.92, 33.14], [-6.82, 9.85, 33.14], [-6.16, 8.62, 31.23], [-1.26, 3.08, 31.12]], "relaxed_positions_A": [[-2.1, 6.31, 7.45], [-4.2, 4.21, 7.5], [-4.2, 4.2, 10.27], [-2.1, 6.3, 10.23], [-2.1, 6.3, 13.38], [-4.2, 4.2, 13.38], [-4.2, 4.2, 16.35], [-2.1, 6.3, 16.35], [-2.1, 6.3, 19.33], [-4.2, 4.2, 19.33], [-4.2, 4.2, 22.3], [-2.1, 6.3, 22.3], [-2.08, 6.29, 25.34], [0.04, 12.51, 25.44], [-4.11, 4.25, 28.25], [-2.01, 6.04, 28.23], [-2.1, 10.51, 7.45], [-4.2, 8.41, 7.5], [-4.2, 8.4, 10.27], [-2.1, 10.51, 10.23], [-2.1, 10.51, 13.38], [-4.2, 8.41, 13.38], [-4.2, 8.41, 16.35], [-2.1, 10.51, 16.35], [-2.1, 10.51, 19.33], [-4.2, 8.41, 19.33], [-4.2, 8.41, 22.3], [-2.1, 10.51, 22.3], [-2.18, 10.52, 25.19], [-4.21, 8.44, 25.19], [-4.17, 8.39, 28.34], [-2.64, 10.94, 29.0], [-6.3, 6.31, 7.45], [-4.2, 12.62, 7.5], [-4.2, 12.61, 10.27], [-6.3, 6.3, 10.23], [-6.3, 6.3, 13.38], [-4.2, 12.61, 13.38], [-4.2, 12.61, 16.35], [-6.3, 6.3, 16.35], [-2.1, 14.71, 19.33], [-4.2, 12.61, 19.33], [-4.2, 12.61, 22.3], [-6.3, 6.3, 22.3], [-2.1, 14.67, 25.28], [-4.21, 12.59, 25.31], [-4.05, 13.21, 28.88], [-6.0, 6.25, 28.02], [-6.3, 10.51, 7.45], [-8.4, 8.41, 7.5], [-8.4, 8.4, 10.27], [-6.3, 10.51, 10.23], [-6.3, 10.51, 13.38], [0.0, 0.0, 13.38], [0.0, 0.0, 16.35], [-6.3, 10.51, 16.35], [-6.3, 10.51, 19.33], [0.0, 0.0, 19.33], [0.0, 0.0, 22.3], [-6.3, 10.51, 22.3], [-6.23, 10.52, 25.16], [-8.31, 8.38, 25.38], [4.09, 8.38, 28.2], [-6.38, 9.89, 29.26], [2.11, 6.31, 7.45], [0.01, 4.21, 7.5], [0.0, 4.2, 10.27], [2.11, 6.3, 10.23], [2.1, 6.3, 13.38], [0.0, 4.2, 13.38], [0.0, 4.2, 16.35], [2.1, 6.3, 16.35], [2.1, 6.3, 19.33], [0.0, 4.2, 19.33], [0.0, 4.2, 22.3], [2.1, 6.3, 22.3], [2.06, 6.32, 25.36], [0.01, 4.19, 25.33], [0.01, 4.21, 28.22], [1.68, 6.54, 28.2], [-2.1, 2.1, 7.45], [0.01, 8.41, 7.5], [0.0, 8.4, 10.27], [-2.1, 2.1, 10.23], [-2.1, 2.1, 13.38], [0.0, 8.41, 13.38], [0.0, 8.41, 16.35], [-2.1, 2.1, 16.35], [2.1, 10.51, 19.33], [0.0, 8.41, 19.33], [0.0, 8.41, 22.3], [2.1, 10.51, 22.3], [2.09, 10.46, 25.29], [-0.04, 8.4, 25.22], [-0.06, 8.58, 28.27], [2.14, 10.32, 28.05], [-3.08, 6.59, 47.94], [-0.88, 6.39, 48.55], [-0.31, 5.25, 46.54], [-3.88, 8.19, 46.46], [-3.25, 6.92, 44.55], [-0.93, 6.48, 44.58], [-0.31, 5.25, 42.67], [-3.88, 8.18, 42.67], [-3.25, 6.93, 40.76], [-0.94, 6.5, 40.76], [-0.31, 5.25, 38.86], [-3.88, 8.18, 38.86], [-3.25, 6.93, 36.95], [-0.94, 6.5, 36.95], [-0.3, 5.23, 35.09], [-3.88, 8.17, 35.03], [-3.29, 6.94, 33.07], [-0.97, 6.55, 33.21], [-0.17, 4.97, 31.76], [-3.88, 8.13, 31.17], [-5.6, 11.64, 47.94], [-3.4, 11.43, 48.55], [-2.83, 10.3, 46.54], [2.0, 4.83, 46.46], [-5.77, 11.97, 44.55], [-3.45, 11.53, 44.58], [-2.83, 10.29, 42.67], [2.0, 4.82, 42.67], [-5.78, 11.97, 40.76], [-3.46, 11.55, 40.76], [-2.83, 10.29, 38.86], [2.0, 4.82, 38.86], [-5.78, 11.97, 36.95], [-3.46, 11.55, 36.95], [-2.85, 10.31, 35.01], [2.02, 4.79, 35.03], [-5.75, 11.93, 33.09], [-3.43, 11.52, 33.04], [-2.68, 10.15, 31.2], [2.03, 4.75, 31.16], [0.28, 8.28, 47.94], [2.48, 8.07, 48.55], [3.05, 6.94, 46.54], [-0.52, 9.88, 46.46], [0.12, 8.6, 44.55], [2.44, 8.17, 44.58], [3.05, 6.93, 42.67], [-0.52, 9.86, 42.67], [0.11, 8.61, 40.76], [2.42, 8.18, 40.76], [3.05, 6.93, 38.86], [-0.52, 9.86, 38.86], [0.11, 8.61, 36.95], [2.42, 8.18, 36.95], [3.08, 6.9, 35.09], [-0.54, 9.88, 35.07], [0.11, 8.63, 33.18], [2.41, 8.25, 33.25], [3.11, 6.67, 31.76], [-0.38, 9.68, 31.17], [-2.24, 13.32, 47.94], [-4.24, 4.71, 48.55], [0.53, 11.98, 46.54], [-3.04, 14.92, 46.46], [-2.41, 13.65, 44.55], [-4.29, 4.8, 44.58], [0.53, 11.97, 42.67], [-3.04, 14.91, 42.67], [-2.41, 13.66, 40.76], [-4.3, 4.82, 40.76], [0.53, 11.97, 38.86], [-3.04, 14.91, 38.86], [-2.41, 13.66, 36.95], [-4.3, 4.82, 36.95], [0.52, 11.98, 35.05], [-3.02, 14.89, 35.03], [-2.46, 13.66, 33.07], [-4.33, 4.83, 33.11], [0.72, 11.63, 31.65], [-3.11, 14.89, 31.14], [-0.56, 1.55, 47.94], [-6.76, 9.75, 48.55], [-6.2, 8.62, 46.54], [-1.36, 3.15, 46.46], [-0.72, 1.88, 44.55], [-6.81, 9.85, 44.58], [-6.2, 8.61, 42.67], [-1.36, 3.14, 42.67], [-0.73, 1.89, 40.76], [-6.82, 9.86, 40.76], [-6.2, 8.61, 38.86], [-1.36, 3.14, 38.86], [-0.73, 1.89, 36.95], [-6.82, 9.86, 36.95], [-6.19, 8.61, 35.04], [-1.37, 3.14, 35.05], [-0.69, 1.92, 33.13], [-6.82, 9.84, 33.12], [-6.17, 8.62, 31.19], [-1.26, 3.06, 31.12]], "largest_force_eV_per_A": 0.057}, "notes_on_the_results": {"warnings": ["Spin–orbit coupling may close or invert PbS's gap, so its edges may be out by a few tenths of an eV.", "The comparison with measurements had no search of the whole zone, and took every spin–orbit shift from r²SCAN, so it doesn't test how the edges of PbS are found here."]}, "run_times": ["structure search with the learned potential PET-MAD and D3 (196 atoms): 631 s on 16 vCPUs (AMD EPYC).", "r²SCAN+rVV10 potentials and edges of a bulk crystal in our DFT code, 2 runs (2 atoms): 3 to 5 s each on 16 vCPUs (AMD EPYC).", "HSE06 band edges of a bulk crystal in our DFT code, 2 runs (2 atoms): 8 s each on 16 vCPUs (AMD EPYC, Intel Xeon).", "r²SCAN+rVV10 relaxation of a slab in our DFT code, 3 runs (96 to 196 atoms): 29 to 307 s each on 16 vCPUs (AMD EPYC).", "r²SCAN+rVV10 single point of a slab in our DFT code (196 atoms): 168 s on 60 vCPUs (AMD EPYC).", "r²SCAN+rVV10 single point of a slab in our DFT code, 2 runs (96 to 100 atoms): 49 to 58 s each on 16 vCPUs (AMD EPYC).", "HSE06 band edges of PbS, at listed points and over the zone, in our DFT code (2 atoms): 9 s on 16 vCPUs (AMD EPYC).", "HSE06 band edges of PbS over the zone, without and with spin–orbit coupling, each started from r²SCAN, in our DFT code (2 atoms): 54 s on 16 vCPUs (Intel Xeon).", "HSE06 band edges of GaP, at listed points and over the zone, in our DFT code (2 atoms): 10 s on 16 vCPUs (AMD EPYC)."]}